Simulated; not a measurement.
{"material": "Pn-3m SiC₂N₄(111) on R-3c TeO₃(0001)", "family": "junctions of semiconductors and insulators", "design": {"substrate": "TeO3", "film": "SiC2N4", "fit": 1}, "method": "One abrupt interface between two stoichiometric slabs in vacuum, at 0 K, with the film strained to the substrate. Indices are on the axes of each space group's standard setting. Each crystal was relaxed beforehand in r²SCAN+rVV10 in VASP. The learned potential PET-MAD ranked its faces and endings, and with D3 chose the arrangement, and but for magnetic metals and some other magnets set the film's thinning and inner displacements and each slab's far face, which DFT holds as they are. r²SCAN+rVV10 in our DFT code (PAW, 480 eV, dipole correction) relaxed up to 6 Å on each side of the interface, and the same atoms of each slab alone, for up to three pairs of endings. The values are those of the pair with the highest work of separation less the cost of its two cuts, which is the potential's less what the bare slabs gain in DFT. Band edges are those of the unstrained bulk crystals in HSE06, plus any spin–orbit shift from r²SCAN in VASP, lined up by the atoms' potentials in each slab's middle, and followed to the interface along any field there.", "check_against_measurements": {"summary": "The valence offsets were compared with published measurements on 103 pairs, whatever face was measured, and the conduction offsets on 40, many of them derived from measured gaps. They were 0.91 and 0.93 eV off (root mean square). Half of the valence offsets were within 0.38 eV, but 19 missed by over 1 eV, and the worst by 3.9 eV. Sorted afterwards, those with a face that is said to be made neutral by a partly filled plane, or with a warning of a field, did no better than predicting no change, and those with a gap of over 6 eV were about 1.2 eV off. The work and the dipole are unchecked. About a fifth of the library was added after this comparison: most of its magnets, ordered alloys and semimetals, every crystal of over 24 atoms, and those with Pr, Nd or a noble gas.", "properties": {"valence offset": {"bar": "missed, with a mean error in a change of 0.92 eV, against a bar of 0.35 and 1.76 for predicting no change", "least_change_taken_as_resolved": "0.95 eV"}, "conduction offset": {"bar": "missed, with a mean error in a change of 0.70 eV, against a bar of 0.35 and 1.42 for predicting no change", "least_change_taken_as_resolved": "0.95 eV"}}}, "warnings": ["Nothing tests how far the two crystals would react in time, or whether this interface could be grown. Other faces, endings or oxygen contents can give very different values."], "caution": "Some of these results are doubtful; see the notes after them.", "substrate": {"formula": "TeO3", "space_group": "R-3c", "lattice_lengths_A": [4.883, 4.883, 13.041], "face": "(0001)", "cells_in_the_ending": 2, "outer_planes_before_relaxing": "O₃, Te₂ at 1.1 Å, O₆ at 2.2 Å", "on_the_relaxed_bare_face": "each element's outermost atom lies at a depth of 0.0 Å for O and 1.4 Å for Te", "hse06_gap_eV": 3.15, "r2scan_rvv10_gap_without_spin_orbit_coupling_eV": 2.13, "spin_orbit_coupling_included": true, "bare_ionisation_energy_eV": 9.86, "bare_electron_affinity_eV": 6.72}, "film": {"formula": "SiC2N4", "space_group": "Pn-3m", "lattice_lengths_A": [6.639, 6.639, 6.639], "face": "(111)", "cells_in_the_ending": 1, "outer_planes_before_relaxing": "SiN, N₃ at 0.8 Å, C₄ at 1.2 Å, N₃ at 1.6 Å", "on_the_relaxed_bare_face": "each element's outermost atom lies at a depth of 0.0 Å for N, 0.2 Å for C and 0.3 Å for Si", "note": "The lattice lengths are the unstrained crystal's, and the bare levels the strained film's.", "hse06_gap_eV": 5.56, "r2scan_rvv10_gap_without_spin_orbit_coupling_eV": 4.79, "spin_orbit_coupling_included": false, "bare_ionisation_energy_eV": 6.92, "bare_electron_affinity_eV": 1.35}, "fit": "1 cell of SiC₂N₄(111) on 4 of TeO₃(0001), with [01-1] along [11-20], in 82.6 Å² and 214 atoms; the film is strained by +4.0% and +4.0% in the plane and −5.4% along its normal", "values": {"valence_offset_eV": 2.56, "conduction_offset_eV": 4.98, "work_of_separation_J_per_m2": 2.23, "shortest_distance_across_A": 1.17, "interface_dipole_eV": -0.38, "alignment": "staggered (type II), with the lower conduction edge in TeO₃ and the higher valence edge in SiC₂N₄"}, "standard_errors": {"valence_offset_eV": 0.19, "conduction_offset_eV": 0.19, "interface_dipole_eV": 0.19}, "definitions": {"valence_offset_eV": "The film's valence edge less the substrate's.", "conduction_offset_eV": "The film's conduction edge less the substrate's.", "work_of_separation_J_per_m2": "The energy to part the interface into two relaxed slabs, with the film still strained.", "shortest_distance_across_A": "The shortest distance between an atom of the substrate and one of the film.", "interface_dipole_eV": "How far joining raises the film's levels against the substrate's, from where a common vacuum level puts them.", "standard_errors": "Rough allowances for tied endings, a field in a slab, charge in r²SCAN's bands or a semimetal's gap on the k-mesh. They aren't statistical, and leave out the method's own error."}, "search": ["the learned potential PET-MAD, with D3's dispersion, relaxed 32 placings of 2 pairs of endings, and has a work of separation of 2.12 J/m² for this one", "TeO₃(0001) is made neutral by a partly filled outer plane, and ends, before relaxing and in 2 cells of its face, in O₃, Te₂ at 1.1 Å, O₆ at 2.2 Å", "SiC₂N₄ ends, before relaxing and in one cell of its face, in SiN, N₃ at 0.8 Å, C₄ at 1.2 Å, N₃ at 1.6 Å"], "other_endings": ["in the same DFT with TeO₃ ending in Te, O₆ at 1.1 Å, Te₂ at 2.2 Å, which ranks 1.34 J/m² behind: valence offset +0.89 eV, conduction offset +3.31 eV, dipole −0.40 eV and work of separation 1.05 J/m², with a bare ionisation energy of 8.21 eV for TeO₃ and N–O nearest across (its joined cell's furthest atom, of N, moved 1.29 Å; less sure, for a field in a slab, next to no gap in the joined cell, states deep in a bare slab's gap, a rearranged joined cell and a rearranged bare slab)"], "bonding": "shortest distance across 1.17 Å (C–O, the film's atom first); contacts within 1.17 times their covalent radii and 0.7 Å of both atoms' shortest: C–O 1.2 per nm² at 1.17 Å, N–O 2.4 per nm² at 1.23–1.26 Å, Si–O 2.4 per nm² at 1.64–1.84 Å", "structure": {"cell_A": [[-4.883, 8.458, 0.0], [-4.883, -8.458, 0.0], [0.0, 0.0, 50.4]], "symbols": "O O O Te Te O O O O O O Te Te O O O O O O Te Te O O O O O O Te Te O O O O O O Te Te O O O O O O Te Te O O O O O O Te Te O O O O O O Te Te O O O O O O Te Te O O O O O O Te Te O O O O O O Te Te O O O O O O Te Te O O O O O O Te Te O O O O O O Te Te O O O O O O Te Te O O O O O O Te Te O O O O O O Te Te O O O O O O Te Te O O O N Si N N N C C C C N N N Si N N Si N N N C C C C N N N Si N N Si N N N C C C C N N N Si N N Si N N N C C C C N N N Si N N Si N N N C C C C N N N Si N", "substrate_atoms": 144, "positions_from_the_learned_potential_A": [[-0.73, 0.32, 7.24], [-4.53, -7.33, 7.04], [-5.44, -2.26, 6.67], [-4.75, -2.86, 8.22], [-7.47, 1.42, 8.2], [-5.72, -1.55, 9.29], [-8.05, -0.12, 9.15], [-5.76, 1.49, 9.23], [-0.87, -1.47, 9.34], [-3.13, -0.13, 9.07], [-3.25, -2.72, 9.4], [-7.31, -1.47, 10.38], [-2.43, -1.38, 10.48], [-6.47, 2.91, 11.47], [-4.15, 1.36, 11.48], [-6.47, -0.1, 11.46], [-4.03, -1.31, 11.5], [-1.7, -2.81, 11.52], [-1.59, -0.03, 11.5], [-7.31, 4.23, 12.62], [-4.9, -0.0, 12.62], [-3.32, -2.93, 13.71], [-5.57, -1.41, 13.71], [-3.32, 0.11, 13.71], [-5.76, 1.3, 13.71], [-8.01, 2.82, 13.71], [-8.2, 0.11, 13.71], [-4.88, -2.82, 14.79], [-7.32, 1.41, 14.79], [-4.01, 1.52, 15.88], [-1.76, 0.0, 15.88], [-4.01, -1.52, 15.88], [-1.56, -2.71, 15.88], [-6.64, 0.0, 15.88], [-6.45, 2.71, 15.88], [-7.32, -1.41, 16.97], [-2.44, -1.41, 16.97], [-8.2, -0.11, 18.05], [-3.13, -2.82, 18.05], [-0.88, -1.3, 18.05], [-3.32, -0.11, 18.05], [-5.57, 1.41, 18.05], [-5.76, -1.3, 18.05], [-2.44, -4.23, 19.14], [-4.88, 0.0, 19.14], [-1.56, 0.11, 20.23], [-6.64, 2.82, 20.23], [-8.89, 1.3, 20.23], [-6.45, 0.11, 20.23], [-4.2, -1.41, 20.23], [-4.01, 1.3, 20.23], [-4.88, -2.82, 21.33], [-7.32, 1.42, 21.3], [-5.73, -1.44, 22.42], [-8.09, -0.01, 22.36], [-5.75, 1.51, 22.46], [-0.9, -1.49, 22.47], [-3.16, 0.03, 22.46], [-3.35, -2.75, 22.56], [-7.36, -1.41, 23.42], [-2.49, -1.33, 23.56], [-6.42, 2.93, 24.66], [-4.19, 1.44, 24.71], [-6.62, -0.11, 24.65], [-4.0, -1.23, 24.81], [-1.77, -2.7, 24.82], [-1.63, -0.02, 24.77], [-2.48, -4.24, 25.66], [-5.15, 0.06, 25.82], [-5.5, -1.46, 26.93], [-5.81, 1.3, 26.95], [-5.34, -6.82, 26.93], [-3.17, -3.91, 7.24], [-2.09, -3.1, 7.04], [-3.0, 1.97, 6.67], [-2.31, 1.37, 8.22], [-5.03, 5.65, 8.2], [-3.27, 2.68, 9.29], [-5.61, 4.11, 9.15], [-3.31, 5.72, 9.23], [-3.31, -5.7, 9.34], [-5.57, -4.36, 9.07], [-5.7, -6.95, 9.4], [-4.87, 2.76, 10.38], [-4.87, -5.61, 10.48], [-8.91, -1.32, 11.47], [-6.59, -2.87, 11.48], [-4.03, 4.13, 11.46], [-6.47, -5.54, 11.5], [-4.14, -7.04, 11.52], [-4.03, -4.25, 11.5], [-9.75, -0.0, 12.62], [-2.46, 4.23, 12.62], [-0.88, 1.3, 13.71], [-3.13, 2.82, 13.71], [-5.76, -4.12, 13.71], [-3.32, 5.53, 13.71], [-5.57, 7.05, 13.71], [-5.76, 4.34, 13.71], [-2.44, 1.41, 14.79], [-4.88, 5.64, 14.79], [-6.45, -2.71, 15.88], [-4.2, -4.23, 15.88], [-1.56, 2.71, 15.88], [-4.01, -6.94, 15.88], [-4.2, 4.23, 15.88], [-4.01, 6.94, 15.88], [-4.88, 2.82, 16.97], [-4.88, -5.64, 16.97], [-5.76, 4.12, 18.05], [-5.57, -7.05, 18.05], [-3.32, -5.53, 18.05], [-5.76, -4.34, 18.05], [-8.01, -2.82, 18.05], [-3.32, 2.93, 18.05], [-0.0, 0.0, 19.14], [-2.44, 4.23, 19.14], [-4.01, -4.12, 20.23], [-4.2, 7.05, 20.23], [-6.45, 5.53, 20.23], [-4.01, 4.34, 20.23], [-1.76, 2.82, 20.23], [-6.45, -2.93, 20.23], [-2.44, 1.42, 21.3], [-4.89, 5.64, 21.33], [-3.27, 2.76, 22.44], [-5.56, 4.24, 22.48], [-8.14, -2.79, 22.36], [-3.3, -5.68, 22.41], [-5.57, -4.24, 22.43], [-0.84, 1.45, 22.39], [-4.83, 2.81, 23.54], [-4.89, -5.67, 23.48], [-8.88, -1.34, 24.54], [-6.53, -2.78, 24.54], [-3.98, 4.15, 24.76], [-6.44, -5.63, 24.59], [-4.09, -7.05, 24.58], [-4.12, -4.34, 24.73], [-4.85, -8.4, 25.71], [-7.16, -4.19, 25.65], [-3.42, 2.65, 27.2], [-3.74, 5.88, 27.29], [-5.85, 5.65, 27.7], [-4.61, -2.32, 43.73], [-4.6, -7.94, 42.14], [-8.11, 1.37, 42.27], [-4.54, 7.36, 42.32], [-1.14, 1.27, 42.31], [-4.6, -2.29, 42.54], [-7.03, 1.96, 42.24], [-4.58, 6.14, 42.28], [-2.18, 1.91, 42.27], [-5.99, 2.53, 42.28], [-4.6, 4.95, 42.33], [-3.2, 2.52, 42.31], [-4.59, 3.35, 41.73], [-4.58, -2.26, 41.29], [-4.56, 3.38, 40.09], [-4.57, -2.27, 39.66], [-3.17, -1.45, 39.06], [-4.56, -3.89, 39.05], [-5.98, -1.46, 39.05], [-4.57, 3.37, 38.89], [-2.13, -0.85, 38.9], [-4.56, -5.09, 38.9], [-7.02, -0.86, 38.89], [-1.09, -0.26, 38.68], [-4.57, -6.28, 38.67], [-8.05, -0.26, 38.66], [-4.57, -7.91, 38.15], [-4.57, 3.37, 37.69], [-4.57, -7.91, 36.47], [-4.57, 3.37, 36.01], [-3.16, 4.19, 35.49], [-4.57, 1.74, 35.49], [-5.98, 4.19, 35.49], [-4.57, -7.91, 35.27], [-7.01, -3.67, 35.27], [-4.56, 0.55, 35.27], [-2.13, -3.68, 35.26], [-5.98, -3.08, 35.05], [-4.57, -0.64, 35.05], [-3.17, -3.08, 35.04], [-4.57, -2.27, 34.52], [-4.57, -7.91, 34.06], [-4.57, -2.27, 32.84], [-4.57, -7.91, 32.38], [-8.05, 1.37, 31.87], [-4.57, 7.38, 31.86], [-1.1, 1.37, 31.86], [-4.57, -2.27, 31.64], [-7.01, 1.97, 31.65], [-4.56, 6.19, 31.65], [-2.13, 1.96, 31.64], [-5.99, 2.63, 31.57], [-4.56, 4.99, 31.37], [-3.15, 2.6, 31.67], [-4.56, 3.31, 31.01], [-4.63, -2.07, 30.43], [-4.35, 2.98, 29.35], [-5.1, -1.7, 28.67], [-3.65, -0.74, 28.46], [-5.16, -3.43, 28.3], [-6.57, -0.92, 29.19], [-3.98, 2.94, 28.21], [-2.61, -0.23, 28.77], [-5.11, -4.53, 28.81], [-7.57, -0.29, 28.97], [-1.58, 0.35, 29.09], [-5.08, -5.67, 29.26], [-8.6, 0.34, 28.77], [-5.12, -7.18, 28.53], [-4.71, 5.15, 27.61]], "relaxed_positions_A": [[-0.73, 0.32, 7.24], [-4.53, -7.33, 7.04], [-5.44, -2.26, 6.67], [-4.75, -2.86, 8.22], [-7.47, 1.42, 8.2], [-5.72, -1.55, 9.29], [-8.05, -0.12, 9.15], [-5.76, 1.49, 9.23], [-0.87, -1.47, 9.34], [-3.13, -0.13, 9.07], [-3.25, -2.72, 9.4], [-7.31, -1.47, 10.38], [-2.43, -1.38, 10.48], [-6.47, 2.91, 11.47], [-4.15, 1.36, 11.48], [-6.47, -0.1, 11.46], [-4.03, -1.31, 11.5], [-1.7, -2.81, 11.52], [-1.59, -0.03, 11.5], [-7.31, 4.23, 12.62], [-4.9, -0.0, 12.62], [-3.32, -2.93, 13.71], [-5.57, -1.41, 13.71], [-3.32, 0.11, 13.71], [-5.76, 1.3, 13.71], [-8.01, 2.82, 13.71], [-8.2, 0.11, 13.71], [-4.88, -2.82, 14.79], [-7.32, 1.41, 14.79], [-4.01, 1.52, 15.88], [-1.76, 0.0, 15.88], [-4.01, -1.52, 15.88], [-1.56, -2.71, 15.88], [-6.64, 0.0, 15.88], [-6.45, 2.71, 15.88], [-7.32, -1.41, 16.97], [-2.44, -1.41, 16.97], [-8.2, -0.11, 18.05], [-3.13, -2.82, 18.05], [-0.88, -1.3, 18.05], [-3.32, -0.11, 18.05], [-5.57, 1.41, 18.05], [-5.76, -1.3, 18.05], [-2.44, -4.23, 19.14], [-4.88, 0.0, 19.14], [-1.56, 0.11, 20.23], [-6.64, 2.82, 20.23], [-8.89, 1.3, 20.23], [-6.45, 0.11, 20.23], [-4.2, -1.41, 20.23], [-4.01, 1.3, 20.23], [-4.88, -2.81, 21.33], [-7.32, 1.41, 21.31], [-5.74, -1.5, 22.43], [-8.03, 0.0, 22.37], [-5.76, 1.49, 22.42], [-0.92, -1.52, 22.42], [-3.14, 0.02, 22.44], [-3.36, -2.69, 22.51], [-7.37, -1.43, 23.44], [-2.46, -1.35, 23.57], [-6.43, 2.9, 24.63], [-4.2, 1.31, 24.61], [-6.59, -0.13, 24.62], [-3.92, -1.28, 24.85], [-1.74, -2.8, 24.63], [-1.56, -0.12, 24.76], [-2.38, -4.23, 25.65], [-5.12, -0.01, 25.81], [-5.6, -1.51, 26.85], [-5.71, 1.28, 26.91], [-5.59, -7.04, 26.88], [-3.17, -3.91, 7.24], [-2.09, -3.1, 7.04], [-3.0, 1.97, 6.67], [-2.31, 1.37, 8.22], [-5.03, 5.65, 8.2], [-3.27, 2.68, 9.29], [-5.61, 4.11, 9.15], [-3.31, 5.72, 9.23], [-3.31, -5.7, 9.34], [-5.57, -4.36, 9.07], [-5.7, -6.95, 9.4], [-4.87, 2.76, 10.38], [-4.87, -5.61, 10.48], [-8.91, -1.32, 11.47], [-6.59, -2.87, 11.48], [-4.03, 4.13, 11.46], [-6.47, -5.54, 11.5], [-4.14, -7.04, 11.52], [-4.03, -4.25, 11.5], [-9.75, -0.0, 12.62], [-2.46, 4.23, 12.62], [-0.88, 1.3, 13.71], [-3.13, 2.82, 13.71], [-5.76, -4.12, 13.71], [-3.32, 5.53, 13.71], [-5.57, 7.05, 13.71], [-5.76, 4.34, 13.71], [-2.44, 1.41, 14.79], [-4.88, 5.64, 14.79], [-6.45, -2.71, 15.88], [-4.2, -4.23, 15.88], [-1.56, 2.71, 15.88], [-4.01, -6.94, 15.88], [-4.2, 4.23, 15.88], [-4.01, 6.94, 15.88], [-4.88, 2.82, 16.97], [-4.88, -5.64, 16.97], [-5.76, 4.12, 18.05], [-5.57, -7.05, 18.05], [-3.32, -5.53, 18.05], [-5.76, -4.34, 18.05], [-8.01, -2.82, 18.05], [-3.32, 2.93, 18.05], [0.0, 0.0, 19.14], [-2.44, 4.23, 19.14], [-4.01, -4.12, 20.23], [-4.2, 7.05, 20.23], [-6.45, 5.53, 20.23], [-4.01, 4.34, 20.23], [-1.76, 2.82, 20.23], [-6.45, -2.93, 20.23], [-2.43, 1.41, 21.31], [-4.89, 5.63, 21.33], [-3.28, 2.72, 22.42], [-5.54, 4.21, 22.48], [-8.15, -2.77, 22.33], [-3.29, -5.72, 22.42], [-5.56, -4.24, 22.42], [-0.85, 1.48, 22.4], [-4.83, 2.74, 23.53], [-4.86, -5.67, 23.49], [-8.92, -1.41, 24.42], [-6.6, -2.81, 24.55], [-4.0, 4.01, 24.74], [-6.43, -5.59, 24.56], [-4.11, -7.04, 24.59], [-4.05, -4.4, 24.74], [-4.77, -8.44, 25.71], [-7.22, -4.2, 25.65], [-3.34, 2.61, 27.55], [-3.92, 5.62, 26.92], [-5.89, 6.28, 27.32], [-4.81, -2.04, 43.65], [-4.8, -7.66, 42.05], [-8.31, 1.65, 42.18], [-4.74, 7.64, 42.23], [-1.34, 1.54, 42.22], [-4.8, -2.02, 42.46], [-7.23, 2.23, 42.15], [-4.78, 6.41, 42.2], [-2.39, 2.19, 42.19], [-6.19, 2.81, 42.19], [-4.8, 5.23, 42.24], [-3.41, 2.8, 42.22], [-4.79, 3.62, 41.65], [-4.78, -1.98, 41.21], [-4.77, 3.66, 40.01], [-4.78, -1.99, 39.58], [-3.37, -1.17, 38.97], [-4.76, -3.62, 38.97], [-6.18, -1.18, 38.96], [-4.77, 3.65, 38.81], [-2.33, -0.58, 38.81], [-4.77, -4.82, 38.81], [-7.22, -0.59, 38.8], [-1.3, 0.01, 38.59], [-4.77, -6.01, 38.59], [-8.25, 0.01, 38.58], [-4.77, -7.63, 38.06], [-4.77, 3.64, 37.6], [-4.78, -7.63, 36.38], [-4.77, 3.65, 35.92], [-3.36, 4.46, 35.41], [-4.77, 2.02, 35.4], [-6.18, 4.46, 35.41], [-4.77, -7.63, 35.18], [-7.21, -3.4, 35.19], [-4.77, 0.82, 35.19], [-2.34, -3.41, 35.18], [-6.18, -2.8, 34.97], [-4.77, -0.37, 34.96], [-3.37, -2.81, 34.95], [-4.77, -1.99, 34.44], [-4.77, -7.63, 33.98], [-4.78, -1.99, 32.76], [-4.77, -7.63, 32.3], [-8.25, 1.64, 31.78], [-4.77, 7.66, 31.78], [-1.3, 1.64, 31.78], [-4.77, -1.99, 31.56], [-7.21, 2.24, 31.56], [-4.77, 6.46, 31.56], [-2.34, 2.23, 31.55], [-6.18, 2.86, 31.43], [-4.76, 5.27, 31.36], [-3.37, 2.84, 31.42], [-4.78, 3.64, 30.91], [-4.75, -1.95, 30.36], [-4.78, 3.52, 29.19], [-5.22, -1.66, 28.64], [-3.78, -0.69, 28.32], [-5.24, -3.39, 28.31], [-6.73, -0.9, 29.05], [-4.05, 3.04, 28.38], [-2.76, -0.18, 28.74], [-5.22, -4.52, 28.73], [-7.73, -0.26, 28.87], [-1.75, 0.36, 29.12], [-5.21, -5.67, 29.13], [-8.75, 0.39, 28.73], [-5.31, -7.23, 28.48], [-5.16, 5.39, 26.88]], "largest_force_eV_per_A": 0.038}, "notes_on_the_results": {"known_limit": "Our DFT code often warns that a k-mesh, which is shifted off Γ, lacks the crystal's symmetry. For 107 bulk crystals with that warning, the HSE06 gaps were within 0.1 eV of VASP's. Its effect on the slabs is untested. ", "warnings": ["Alone, the slab of TeO₃ carries a field, by which its bare levels were moved 0.25 eV.", "Alone, the slab of TeO₃ has states deep in its gap, as a face that isn't fully reconstructed does. Its bare levels, the dipole and the work may therefore be far from a real surface's, and so may the line-up where the crystals hardly bond.", "The slab of SiC₂N₄ carries a field, by which its levels are put 1.23 eV higher at the interface than in its middle. The values are less sure for that.", "In the slab of SiC₂N₄, the elements' potentials have shifted from the bulk's by amounts that differ by 0.32 eV, and their mean places its edges.", "Alone, the slab of SiC₂N₄ has states deep in its gap, as a face that isn't fully reconstructed does. Its bare levels, the dipole and the work may therefore be far from a real surface's, and so may the line-up where the crystals hardly bond.", "The joined cell has next to no gap in r²SCAN, so the offsets depend on how the states there are filled.", "The joined cell has rearranged, moving an atom of O in TeO₃ by 2.6 Å and an atom of N in SiC₂N₄ by 1.8 Å, and another search could end elsewhere.", "The crystals have begun to react or mix, and the values include that. These atoms have lost at least half of their shortest bonds to their own crystal, and are bonded to the other: 1 O of TeO₃ (from Te to C), 1 O of TeO₃ (from Te to N), 1 C of SiC₂N₄ (from N to O) and 1 N of SiC₂N₄ (from C to O).", "Alone, the slab of TeO₃ has rearranged, moving an atom of O by 2.1 Å. Its bare levels are that slab's, and the work is measured against it.", "Alone, the slab of SiC₂N₄ has rearranged, moving an atom of N by 2.6 Å. Its bare levels are that slab's, and the work is measured against it."]}, "run_times": ["structure search with the learned potential PET-MAD and D3 (214 atoms): 962 s on 16 vCPUs (AMD EPYC).", "r²SCAN+rVV10 potentials and edges of a bulk crystal in our DFT code, 2 runs (8 to 14 atoms): 5 to 7 s each on 16 vCPUs (AMD EPYC, Intel Xeon).", "HSE06 band edges of a bulk crystal in our DFT code, 2 runs (8 to 14 atoms): 7 to 11 s each on 16 vCPUs (AMD EPYC).", "r²SCAN+rVV10 relaxation of a slab in our DFT code, 5 runs (70 to 214 atoms): 111 to 1,243 s each on 16 vCPUs (Intel Xeon).", "r²SCAN+rVV10 single point of a slab in our DFT code, 5 runs (70 to 214 atoms): 96 to 976 s each on 16 vCPUs (Intel Xeon)."]}